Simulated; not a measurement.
{"series": "Pairs of Mg on a site of Al with a defect on a site of Al in wurtzite AlN, at the charge -2", "what_changes": "the partner", "about": "These values are gathered from the members' own records, and the series may have further members that aren't given here. A pair of members is compared in the methods that have both. The methods disagree on it if two put it in opposite orders, each by more than any stated margin, and it's otherwise too close to tell if one is within that margin. Signs are counted likewise. A percentage is null where the mean size is within the margin. Agreement between methods doesn't show that they're right.", "quantities": [{"quantity": "the relaxation volume with the Fermi level tied to the valence band's edge, in Å³", "methods_and_checks": ["Plane-wave PAW DFT, from supercells' stresses, with each method on its own lattice. Against measurements, and as a share of their mean size, HSE06 missed the volumes of 12 dopants in Si, Ge, GaAs and diamond by 20% on average, the pressure shifts of 16 levels in Si, Ge, GaAs and InP by 19%, and the traceless dipoles of 6 defects in Si and diamond by 26%, with every clear sign right. Most of those levels' shifts are largely the band's own. No other host was checked, and so no oxide or nitride."], "members": [{"member": "Be on a site of Al", "note": "In the search this pair lay above its separated parts at every Fermi level, so it isn't bound, and would last only while they can't move.", "HSE06": 1.6, "DD-r²SCAN": 1.7, "r²SCAN": 1.4}, {"member": "Ge on a site of Al", "note": "In the search this pair lay above its separated parts at every Fermi level, so it isn't bound, and would last only while they can't move.", "HSE06": 14.5, "DD-r²SCAN": 14.3, "r²SCAN": 14.5, "HSEsol": 13.8}, {"member": "Li on a site of Al", "note": "In the search this pair lay above its separated parts at every Fermi level, so it isn't bound, and would last only while they can't move.", "HSE06": 8.9, "DD-r²SCAN": 8.8, "r²SCAN": 8.5}, {"member": "a vacancy of Al", "note": "In the search this pair lay above its separated parts at every Fermi level, so it isn't bound, and would last only while they can't move.", "HSE06": 9.8, "DD-r²SCAN": 9.6, "r²SCAN": 9.1}], "agreement": {"margin": 0.7, "all methods": {"on_each_member's_sign": {"agree": 4, "disagree": 0}, "on_each_pair's_order": {"agree": 5, "disagree": 0, "too_close_to_tell": 1}}, "DD-r²SCAN against HSE06": {"on_each_member's_sign": {"agree": 4, "disagree": 0}, "on_each_pair's_order": {"agree": 6, "disagree": 0}, "mean_difference": -0.1, "mean_absolute_difference_as_percent_of_the_mean_size": 1.7, "mean_absolute_difference_in_changes_between_members_as_percent_of_their_mean_size": 2.5}, "r²SCAN against HSE06": {"on_each_member's_sign": {"agree": 4, "disagree": 0}, "on_each_pair's_order": {"agree": 5, "disagree": 0, "too_close_to_tell": 1}, "mean_difference": -0.325, "mean_absolute_difference_as_percent_of_the_mean_size": 3.7, "mean_absolute_difference_in_changes_between_members_as_percent_of_their_mean_size": 5.8}}}]}